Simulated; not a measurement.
{"series": "Reactions with HCOOH in the gas: protolysis, by its H–HCOO, at a precursor's Br", "what_changes": "the precursor, which may be a fragment of one or the product of its earlier exchanges, and may never have been made", "about": "These values are gathered from the members' own records, and the series may have further members that aren't given here. A pair of members is compared in the methods that have both. The methods disagree on it if two put it in opposite orders, each by more than any stated margin, and it's otherwise too close to tell if one is within that margin. Signs are counted likewise. A percentage is null where the mean size is within the margin. Agreement between methods doesn't show that they're right.", "quantities": [{"quantity": "the reaction's enthalpy at 298 K, in kJ/mol", "methods_and_checks": ["Single points in def2-TZVPD in PySCF, on ωB97X-D3(BJ) structures (or in a few cases ωB97X-V's) that the learned potential OrbMol-v2 proposed, with harmonic thermal terms. Each is one reaction of free molecules in the gas, which was listed by rule, and the pair may react faster in another way. Against measurements on small molecules, ωB97M-V missed three of our five marks. Its reaction enthalpies are off by 7 kJ/mol on average (8%) in 27 cases with no transition metal, which passed, and by 20 (24%) in 14 with one, which missed. Its 16 rates of abstraction are off threefold on average, which passed. Its 12 other rates are off twentyfold, and their changes between like cases by 106%, which missed. The worst are its only two of transition metals: Ti(NMe2)4 with NH3 is ten million times too slow, for no known reason, and Fe(CO)4 with H2, which changes spin, 20,000 times too fast. Its 20 activation energies are off by 7 kJ/mol (42%), which missed. In that order CCSD(T), which lacks that Ti case, is off by 6%, 16%, elevenfold, eightfold and 21%. Four more cases have no calculated rate. Nearly all the rates are of silanes and germanes, and none is of Mo, W, Ru, Rh or Ir, nor of an exchange between centres, a silylation, an addition to an oxo or a transfer of O."], "members": [{"member": "BBr3 + HCOOH → BBr2OCHO + HBr", "note": "Its own record has doubts.", "ωB97M-V": -27.3, "PW6B95-D3(BJ)": -24.0, "PBE0-D3(BJ)": -18.9, "r²SCAN-D4": -22.3}, {"member": "MoBr4 + HCOOH → Mo(HCOO)Br3 + HBr (MoBr4 as a triplet) (Mo(HCOO)Br3 as a triplet)", "ωB97M-V": 17.0, "PW6B95-D3(BJ)": 28.3, "PBE0-D3(BJ)": 31.5, "r²SCAN-D4": 22.1}, {"member": "MoO2Br2 + HCOOH → MoO2(HCOO)Br + HBr", "ωB97M-V": 23.5, "PW6B95-D3(BJ)": 33.1, "PBE0-D3(BJ)": 36.4, "r²SCAN-D4": 27.5}, {"member": "NbBr5 + HCOOH → Nb(HCOO)Br4 + HBr", "ωB97M-V": -16.4, "PW6B95-D3(BJ)": -5.0, "PBE0-D3(BJ)": 0.8, "r²SCAN-D4": -13.7}, {"member": "ScBr3 + HCOOH → Sc(HCOO)Br2 + HBr", "note": "Its own record has doubts.", "ωB97M-V": -58.8, "PW6B95-D3(BJ)": -52.9, "PBE0-D3(BJ)": -50.5, "r²SCAN-D4": -57.0}, {"member": "SiBr4 + HCOOH → SiBr3OCHO + HBr", "note": "Its own record has doubts.", "ωB97M-V": -3.6, "PW6B95-D3(BJ)": 2.1, "PBE0-D3(BJ)": 7.7, "r²SCAN-D4": -1.1}, {"member": "TaBr5 + HCOOH → Ta(HCOO)Br4 + HBr", "note": "Its own record has doubts.", "ωB97M-V": -28.0, "PW6B95-D3(BJ)": -16.4, "PBE0-D3(BJ)": -10.3, "r²SCAN-D4": -23.4}, {"member": "TiBr4 + HCOOH → Ti(HCOO)Br3 + HBr", "ωB97M-V": 18.8, "PW6B95-D3(BJ)": 25.8, "PBE0-D3(BJ)": 28.9, "r²SCAN-D4": 20.6}, {"member": "WBr5 + HCOOH → W(HCOO)Br4 + HBr", "note": "Its own record has doubts.", "ωB97M-V": -21.3, "PW6B95-D3(BJ)": -8.3, "PBE0-D3(BJ)": -3.7, "r²SCAN-D4": -23.5}], "agreement": {"margin": 4.0, "all methods": {"on_each_member's_sign": {"agree": 6, "disagree": 0, "too_close_to_tell": 3}, "on_each_pair's_order": {"agree": 31, "disagree": 0, "too_close_to_tell": 5}}, "PW6B95-D3(BJ) against ωB97M-V": {"on_each_member's_sign": {"agree": 8, "disagree": 0, "too_close_to_tell": 1}, "on_each_pair's_order": {"agree": 33, "disagree": 0, "too_close_to_tell": 3}, "mean_difference": 8.76, "mean_absolute_difference_as_percent_of_the_mean_size": 36.7, "mean_absolute_difference_in_changes_between_members_as_percent_of_their_mean_size": 12.5}, "PBE0-D3(BJ) against ωB97M-V": {"on_each_member's_sign": {"agree": 6, "disagree": 0, "too_close_to_tell": 3}, "on_each_pair's_order": {"agree": 34, "disagree": 0, "too_close_to_tell": 2}, "mean_difference": 13.1, "mean_absolute_difference_as_percent_of_the_mean_size": 55.0, "mean_absolute_difference_in_changes_between_members_as_percent_of_their_mean_size": 14.3}, "r²SCAN-D4 against ωB97M-V": {"on_each_member's_sign": {"agree": 8, "disagree": 0, "too_close_to_tell": 1}, "on_each_pair's_order": {"agree": 32, "disagree": 0, "too_close_to_tell": 4}, "mean_difference": 2.81, "mean_absolute_difference_as_percent_of_the_mean_size": 13.8, "mean_absolute_difference_in_changes_between_members_as_percent_of_their_mean_size": 8.0}}}, {"quantity": "the enthalpy of the fastest path's highest saddle over the free reactants at 298 K, in kJ/mol", "methods_and_checks": ["Single points in def2-TZVPD in PySCF, on ωB97X-D3(BJ) structures (or in a few cases ωB97X-V's) that the learned potential OrbMol-v2 proposed, with harmonic thermal terms. Each is one reaction of free molecules in the gas, which was listed by rule, and the pair may react faster in another way. Against measurements on small molecules, ωB97M-V missed three of our five marks. Its reaction enthalpies are off by 7 kJ/mol on average (8%) in 27 cases with no transition metal, which passed, and by 20 (24%) in 14 with one, which missed. Its 16 rates of abstraction are off threefold on average, which passed. Its 12 other rates are off twentyfold, and their changes between like cases by 106%, which missed. The worst are its only two of transition metals: Ti(NMe2)4 with NH3 is ten million times too slow, for no known reason, and Fe(CO)4 with H2, which changes spin, 20,000 times too fast. Its 20 activation energies are off by 7 kJ/mol (42%), which missed. In that order CCSD(T), which lacks that Ti case, is off by 6%, 16%, elevenfold, eightfold and 21%. Four more cases have no calculated rate. Nearly all the rates are of silanes and germanes, and none is of Mo, W, Ru, Rh or Ir, nor of an exchange between centres, a silylation, an addition to an oxo or a transfer of O."], "members": [{"member": "BBr3 + HCOOH → BBr2OCHO + HBr", "note": "Its own record has doubts.", "ωB97M-V": -14.7, "PW6B95-D3(BJ)": -10.5, "PBE0-D3(BJ)": -20.1, "r²SCAN-D4": -25.3}, {"member": "MoBr4 + HCOOH → Mo(HCOO)Br3 + HBr (MoBr4 as a triplet) (Mo(HCOO)Br3 as a triplet)", "ωB97M-V": 26.4, "PW6B95-D3(BJ)": 35.6, "PBE0-D3(BJ)": 37.4, "r²SCAN-D4": 33.0}, {"member": "MoO2Br2 + HCOOH → MoO2(HCOO)Br + HBr", "ωB97M-V": 34.2, "PW6B95-D3(BJ)": 39.5, "PBE0-D3(BJ)": 35.0, "r²SCAN-D4": 28.9}, {"member": "NbBr5 + HCOOH → Nb(HCOO)Br4 + HBr", "ωB97M-V": -2.9, "PW6B95-D3(BJ)": 6.3, "PBE0-D3(BJ)": 10.5, "r²SCAN-D4": 6.1}, {"member": "ScBr3 + HCOOH → Sc(HCOO)Br2 + HBr", "note": "Its own record has doubts.", "ωB97M-V": -63.0, "PW6B95-D3(BJ)": -58.6, "PBE0-D3(BJ)": -63.3, "r²SCAN-D4": -72.2}, {"member": "SiBr4 + HCOOH → SiBr3OCHO + HBr", "note": "Its own record has doubts.", "ωB97M-V": 72.0, "PW6B95-D3(BJ)": 73.4, "PBE0-D3(BJ)": 66.5, "r²SCAN-D4": 61.3}, {"member": "WBr5 + HCOOH → W(HCOO)Br4 + HBr", "note": "Its own record has doubts.", "ωB97M-V": 1.6, "PW6B95-D3(BJ)": 11.2, "PBE0-D3(BJ)": 13.4, "r²SCAN-D4": 6.7}], "agreement": {"margin": 4.0, "all methods": {"on_each_member's_sign": {"agree": 5, "disagree": 0, "too_close_to_tell": 2}, "on_each_pair's_order": {"agree": 19, "disagree": 1, "too_close_to_tell": 1}}, "PW6B95-D3(BJ) against ωB97M-V": {"on_each_member's_sign": {"agree": 5, "disagree": 0, "too_close_to_tell": 2}, "on_each_pair's_order": {"agree": 20, "disagree": 0, "too_close_to_tell": 1}, "mean_difference": 6.19, "mean_absolute_difference_as_percent_of_the_mean_size": 20.2, "mean_absolute_difference_in_changes_between_members_as_percent_of_their_mean_size": 7.4}, "PBE0-D3(BJ) against ωB97M-V": {"on_each_member's_sign": {"agree": 5, "disagree": 0, "too_close_to_tell": 2}, "on_each_pair's_order": {"agree": 19, "disagree": 0, "too_close_to_tell": 2}, "mean_difference": 3.69, "mean_absolute_difference_as_percent_of_the_mean_size": 22.4, "mean_absolute_difference_in_changes_between_members_as_percent_of_their_mean_size": 19.2}, "r²SCAN-D4 against ωB97M-V": {"on_each_member's_sign": {"agree": 5, "disagree": 0, "too_close_to_tell": 2}, "on_each_pair's_order": {"agree": 19, "disagree": 1, "too_close_to_tell": 1}, "mean_difference": -2.16, "mean_absolute_difference_as_percent_of_the_mean_size": 26.3, "mean_absolute_difference_in_changes_between_members_as_percent_of_their_mean_size": 20.3}}}]}